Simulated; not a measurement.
{"material": "I4₁/amd YVO₄(100) on Fm-3m PbS(111)", "family": "junctions of semiconductors and insulators", "design": {"substrate": "PbS", "film": "YVO4", "fit": 1}, "method": "One abrupt interface between two stoichiometric slabs in vacuum, at 0 K, with the film strained to the substrate. Indices are on the axes of each space group's standard setting. Each crystal was relaxed beforehand in r²SCAN+rVV10 in VASP. The learned potential PET-MAD ranked its faces and endings, and with D3 chose the arrangement, and but for magnetic metals and some other magnets set the film's thinning and inner displacements and each slab's far face, which DFT holds as they are. r²SCAN+rVV10 in our DFT code (PAW, 480 eV, dipole correction) relaxed up to 6 Å on each side of the interface, and the same atoms of each slab alone, for up to three pairs of endings. The values are those of the pair with the highest work of separation less the cost of its two cuts, which is the potential's less what the bare slabs gain in DFT. Band edges are those of the unstrained bulk crystals in HSE06, plus any spin–orbit shift, lined up by the atoms' potentials in each slab's middle, and followed to the interface along any field there. The spin–orbit shifts of PbS are HSE06's own, on that build. They're how far the whole zone's edges move, against the mean potential, when the coupling is turned on. The spin–orbit shifts of YVO₄ are from r²SCAN in VASP.", "check_against_measurements": {"summary": "The valence offsets were compared with published measurements on 103 pairs, whatever face was measured, and the conduction offsets on 40, many of them derived from measured gaps. They were 0.91 and 0.93 eV off (root mean square). Half of the valence offsets were within 0.38 eV, but 19 missed by over 1 eV, and the worst by 3.9 eV. Sorted afterwards, those with a face that is said to be made neutral by a partly filled plane, or with a warning of a field, did no better than predicting no change, and those with a gap of over 6 eV were about 1.2 eV off. The work and the dipole are unchecked. About a fifth of the library was added after this comparison: most of its magnets, ordered alloys and semimetals, every crystal of over 24 atoms, and those with Pr, Nd or a noble gas.", "properties": {"valence offset": {"bar": "missed, with a mean error in a change of 0.92 eV, against a bar of 0.35 and 1.76 for predicting no change", "least_change_taken_as_resolved": "0.95 eV"}, "conduction offset": {"bar": "missed, with a mean error in a change of 0.70 eV, against a bar of 0.35 and 1.42 for predicting no change", "least_change_taken_as_resolved": "0.95 eV"}}}, "known_limit": "Our DFT code often warns that a k-mesh, which is shifted off Γ, lacks the crystal's symmetry. For 107 bulk crystals with that warning, the HSE06 gaps were within 0.1 eV of VASP's. Its effect on the slabs is untested.", "warnings": ["Nothing tests how far the two crystals would react in time, or whether this interface could be grown. Other faces, endings or oxygen contents can give very different values."], "caution": "Some of these results are doubtful; see the notes after them.", "substrate": {"formula": "PbS", "space_group": "Fm-3m", "lattice_lengths_A": [5.944, 5.944, 5.944], "face": "(111)", "cells_in_the_ending": 2, "outer_planes_before_relaxing": "Pb, S₂ at 1.7 Å", "on_the_relaxed_bare_face": "each element's outermost atom lies at a depth of 0.0 Å for Pb and 1.3 Å for S", "hse06_gap_eV": 0.3, "r2scan_rvv10_gap_without_spin_orbit_coupling_eV": 0.59, "spin_orbit_coupling_included": true, "bare_ionisation_energy_eV": 4.0, "bare_electron_affinity_eV": 3.7}, "film": {"formula": "YVO4", "space_group": "I4_1/amd", "lattice_lengths_A": [7.104, 7.104, 6.284], "face": "(100)", "cells_in_the_ending": 1, "outer_planes_before_relaxing": "O₂, Y₂V₂O₄ at 1.3 Å, O₂ at 2.6 Å", "on_the_relaxed_bare_face": "each element's outermost atom lies at a depth of 0.0 Å for O, 1.2 Å for V and 1.3 Å for Y", "note": "The lattice lengths are the unstrained crystal's, and the bare levels the strained film's.", "hse06_gap_eV": 4.45, "r2scan_rvv10_gap_without_spin_orbit_coupling_eV": 3.3, "spin_orbit_coupling_included": true, "bare_ionisation_energy_eV": 8.62, "bare_electron_affinity_eV": 4.17}, "fit": "2 cells of YVO₄(100) on 6 of PbS(111), with [010] along [1-21], in 91.8 Å² and 228 atoms; the film is strained by +2.5% and +0.3% in the plane and −0.4% along its normal", "values": {"valence_offset_eV": -4.21, "conduction_offset_eV": -0.06, "work_of_separation_J_per_m2": 0.25, "shortest_distance_across_A": 2.8, "interface_dipole_eV": 0.41, "alignment": "between types I and II, as the two conduction edges are nearly level"}, "standard_errors": {"valence_offset_eV": 0.2, "conduction_offset_eV": 0.2, "interface_dipole_eV": 0.2}, "definitions": {"valence_offset_eV": "The film's valence edge less the substrate's.", "conduction_offset_eV": "The film's conduction edge less the substrate's.", "work_of_separation_J_per_m2": "The energy to part the interface into two relaxed slabs, with the film still strained.", "shortest_distance_across_A": "The shortest distance between an atom of the substrate and one of the film.", "interface_dipole_eV": "How far joining raises the film's levels against the substrate's, from where a common vacuum level puts them.", "standard_errors": "Rough allowances for tied endings, a field in a slab, charge in r²SCAN's bands or a semimetal's gap on the k-mesh. They aren't statistical, and leave out the method's own error."}, "search": ["the learned potential PET-MAD, with D3's dispersion, relaxed 32 placings, and has a work of separation of 0.41 J/m² for this one", "PbS(111) is made neutral by a partly filled outer plane, and ends, before relaxing and in 2 cells of its face, in Pb, S₂ at 1.7 Å", "YVO₄ ends, before relaxing and in one cell of its face, in O₂, Y₂V₂O₄ at 1.3 Å, O₂ at 2.6 Å"], "other_endings": [], "bonding": "shortest distance across 2.80 Å (O–Pb, the film's atom first); contacts within 1.17 times their covalent radii and 0.7 Å of both atoms' shortest: Y–Pb 1.1 per nm² at 3.78 Å", "structure": {"cell_A": [[0.0, 7.28, 0.0], [-12.61, 0.0, 0.0], [0.0, 0.0, 60.48]], "symbols": "Pb S S Pb Pb S S Pb Pb S S Pb Pb S S Pb Pb S S Pb Pb S S Pb Pb S S Pb Pb S S Pb Pb S S Pb Pb S S Pb Pb S S Pb Pb S S Pb Pb S S Pb Pb S S Pb Pb S S Pb Pb S S Pb Pb S S Pb Pb S S Pb Pb S S Pb Pb S S Pb Pb S S Pb O O Y Y V V O O O O O O O O Y Y V V O O O O O O O O Y Y V V O O O O O O O O Y Y V V O O O O O O O O Y Y V V O O O O O O O O Y Y V V O O O O O O O O Y Y V V O O O O O O O O Y Y V V O O O O O O O O Y Y V V O O O O O O O O Y Y V V O O O O O O O O Y Y V V O O O O O O O O Y Y V V O O O O O O", "substrate_atoms": 84, "positions_from_the_learned_potential_A": [[-6.3, 6.24, 7.47], [-8.41, 5.03, 8.78], [-6.31, 1.09, 8.99], [-8.41, 0.05, 10.62], [-6.3, 3.64, 10.62], [-6.31, 5.99, 12.39], [-8.41, 2.51, 12.29], [-6.3, 1.21, 14.07], [-8.41, 4.85, 14.07], [-8.41, 0.0, 15.79], [-6.3, 3.64, 15.79], [-8.41, 2.43, 17.5], [-6.3, 6.07, 17.5], [-6.3, 1.21, 19.22], [-8.41, 4.85, 19.22], [-6.3, 3.64, 20.93], [-8.41, 0.0, 20.93], [-8.41, 2.43, 22.65], [-6.3, 6.07, 22.65], [-8.41, 4.85, 24.37], [-6.3, 1.21, 24.37], [-6.32, 3.67, 25.96], [-8.42, 7.22, 26.05], [-6.26, 6.13, 27.89], [-8.4, 2.36, 27.81], [-8.43, 4.71, 29.54], [-6.3, 1.27, 29.32], [-6.39, 3.47, 30.94], [-2.1, 6.24, 7.47], [-4.2, 5.03, 8.78], [-2.11, 1.09, 8.99], [-4.21, 0.05, 10.62], [-2.1, 3.64, 10.62], [-2.1, 5.99, 12.39], [-4.2, 2.51, 12.29], [-2.1, 1.21, 14.07], [-4.2, 4.85, 14.07], [-4.2, 0.0, 15.79], [-2.1, 3.64, 15.79], [-4.2, 2.43, 17.5], [-2.1, 6.07, 17.5], [-2.1, 1.21, 19.22], [-4.2, 4.85, 19.22], [-2.1, 3.64, 20.93], [-4.2, 0.0, 20.93], [-4.2, 2.43, 22.65], [-2.1, 6.07, 22.65], [-4.2, 4.85, 24.37], [-2.1, 1.21, 24.37], [-2.08, 3.7, 25.99], [-4.2, 7.22, 26.09], [-2.16, 6.13, 27.87], [-4.21, 2.44, 27.83], [-4.21, 4.77, 29.61], [-2.13, 1.33, 29.4], [-1.98, 3.53, 30.91], [-10.5, 6.24, 7.47], [-12.61, 5.03, 8.78], [-10.51, 1.09, 8.99], [-0.0, 0.05, 10.62], [-10.5, 3.64, 10.62], [-10.51, 5.99, 12.39], [-12.61, 2.51, 12.29], [-10.51, 1.21, 14.07], [-12.61, 4.85, 14.07], [0.0, 0.0, 15.79], [-10.51, 3.64, 15.79], [0.0, 2.43, 17.5], [-10.51, 6.07, 17.5], [-10.51, 1.21, 19.22], [-12.61, 4.85, 19.22], [-10.51, 3.64, 20.93], [0.0, 0.0, 20.93], [0.0, 2.43, 22.65], [-10.51, 6.07, 22.65], [0.0, 4.85, 24.37], [-10.51, 1.21, 24.37], [-10.52, 3.74, 26.02], [-12.6, 7.2, 26.05], [-10.49, 6.09, 27.76], [-0.0, 2.34, 27.81], [-12.57, 4.71, 29.45], [-10.5, 1.36, 29.53], [-10.53, 3.59, 30.85], [-9.89, 1.67, 53.01], [-10.63, 5.31, 53.01], [-6.26, 5.31, 51.7], [-7.96, 1.67, 51.7], [-4.75, 1.67, 51.83], [-9.46, 5.31, 51.83], [-5.88, 0.35, 51.88], [-8.33, 6.63, 51.88], [-5.88, 2.99, 51.88], [-8.33, 3.99, 51.88], [-10.54, 5.31, 50.46], [-9.97, 1.67, 50.46], [-6.79, 5.31, 49.53], [-7.43, 1.67, 49.53], [-9.47, 1.67, 48.25], [-4.75, 5.31, 48.25], [-7.91, 5.31, 48.23], [-6.3, 1.67, 48.23], [-8.99, 3.99, 48.24], [-5.23, 3.0, 48.24], [-8.99, 6.64, 48.23], [-5.23, 0.35, 48.23], [-7.4, 1.68, 46.93], [-6.82, 5.31, 46.92], [-9.98, 1.68, 46.02], [-10.54, 5.31, 46.02], [-6.3, 5.31, 44.71], [-7.91, 1.67, 44.71], [-4.76, 1.67, 44.7], [-9.45, 5.32, 44.71], [-5.82, 0.33, 44.71], [-8.39, 6.66, 44.71], [-5.82, 3.01, 44.7], [-8.4, 3.97, 44.7], [-10.55, 5.32, 43.39], [-9.97, 1.67, 43.39], [-6.82, 5.32, 42.49], [-7.39, 1.67, 42.49], [-9.46, 1.67, 41.17], [-4.76, 5.31, 41.17], [-7.91, 5.31, 41.17], [-6.3, 1.67, 41.17], [-8.97, 3.97, 41.17], [-5.24, 3.02, 41.17], [-8.98, 6.65, 41.17], [-5.24, 0.33, 41.17], [-7.4, 1.68, 39.85], [-6.82, 5.31, 39.85], [-9.98, 1.68, 38.95], [-10.54, 5.31, 38.95], [-6.31, 5.31, 37.67], [-7.9, 1.67, 37.67], [-4.77, 1.68, 37.65], [-9.45, 5.31, 37.65], [-5.83, 0.35, 37.63], [-8.38, 6.64, 37.63], [-5.84, 3.0, 37.63], [-8.38, 3.99, 37.63], [-10.58, 5.31, 36.34], [-9.93, 1.67, 36.34], [-6.83, 5.31, 35.4], [-7.38, 1.68, 35.39], [-9.42, 1.65, 34.2], [-4.8, 5.34, 34.21], [-7.91, 5.32, 34.04], [-6.31, 1.67, 34.04], [-9.01, 3.99, 33.96], [-5.2, 3.0, 33.92], [-9.04, 6.63, 34.01], [-5.18, 0.36, 34.0], [-7.47, 1.7, 32.82], [-6.73, 5.33, 32.84], [-3.58, 1.67, 53.01], [-4.32, 5.31, 53.01], [-12.56, 5.31, 51.7], [-1.65, 1.67, 51.7], [-11.06, 1.67, 51.83], [-3.15, 5.31, 51.83], [-12.18, 0.35, 51.88], [-2.03, 6.63, 51.88], [-12.19, 2.99, 51.88], [-2.03, 3.99, 51.88], [-4.24, 5.31, 50.46], [-3.67, 1.67, 50.46], [-0.48, 5.31, 49.53], [-1.12, 1.67, 49.53], [-3.16, 1.67, 48.25], [-11.05, 5.31, 48.25], [-1.61, 5.31, 48.23], [-12.6, 1.67, 48.23], [-2.68, 3.99, 48.24], [-11.53, 3.0, 48.24], [-2.68, 6.64, 48.23], [-11.53, 0.35, 48.23], [-1.09, 1.68, 46.93], [-0.51, 5.31, 46.92], [-3.67, 1.68, 46.02], [-4.24, 5.31, 46.02], [-12.61, 5.31, 44.71], [-1.61, 1.67, 44.71], [-11.07, 1.67, 44.7], [-3.15, 5.32, 44.71], [-12.13, 0.33, 44.71], [-2.09, 6.66, 44.71], [-12.13, 3.01, 44.7], [-2.09, 3.97, 44.7], [-4.25, 5.32, 43.39], [-3.66, 1.67, 43.39], [-0.52, 5.32, 42.49], [-1.09, 1.67, 42.49], [-3.15, 1.67, 41.17], [-11.06, 5.31, 41.17], [-1.61, 5.31, 41.17], [-12.61, 1.67, 41.17], [-2.67, 3.97, 41.17], [-11.54, 3.02, 41.17], [-2.67, 6.65, 41.17], [-11.55, 0.33, 41.17], [-1.09, 1.68, 39.85], [-0.51, 5.31, 39.85], [-3.67, 1.68, 38.95], [-4.24, 5.31, 38.95], [-0.0, 5.31, 37.68], [-1.59, 1.67, 37.67], [-11.07, 1.67, 37.64], [-3.14, 5.31, 37.65], [-12.14, 0.35, 37.63], [-2.07, 6.64, 37.63], [-12.14, 2.99, 37.62], [-2.07, 3.99, 37.63], [-4.28, 5.31, 36.34], [-3.63, 1.69, 36.34], [-0.52, 5.32, 35.41], [-1.08, 1.66, 35.4], [-3.11, 1.65, 34.21], [-11.11, 5.32, 34.22], [-1.6, 5.32, 34.07], [-0.0, 1.67, 34.05], [-2.73, 4.0, 33.99], [-11.48, 2.98, 34.0], [-2.72, 6.64, 34.01], [-11.5, 0.35, 33.98], [-1.18, 1.73, 32.83], [-0.46, 5.26, 32.85]], "relaxed_positions_A": [[-6.3, 6.24, 7.47], [-8.41, 5.03, 8.78], [-6.31, 1.09, 8.99], [-8.41, 0.05, 10.62], [-6.3, 3.64, 10.62], [-6.31, 5.99, 12.39], [-8.41, 2.51, 12.29], [-6.3, 1.21, 14.07], [-8.41, 4.85, 14.07], [-8.41, 0.0, 15.79], [-6.3, 3.64, 15.79], [-8.41, 2.43, 17.5], [-6.3, 6.07, 17.5], [-6.3, 1.21, 19.22], [-8.41, 4.85, 19.22], [-6.3, 3.64, 20.93], [-8.41, 0.0, 20.93], [-8.41, 2.43, 22.65], [-6.3, 6.07, 22.65], [-8.41, 4.85, 24.37], [-6.3, 1.21, 24.37], [-6.33, 3.69, 26.01], [-8.41, 7.23, 26.09], [-6.28, 6.1, 27.8], [-8.41, 2.34, 27.81], [-8.43, 4.76, 29.55], [-6.29, 1.25, 29.34], [-6.37, 3.47, 30.84], [-2.1, 6.24, 7.47], [-4.2, 5.03, 8.78], [-2.11, 1.09, 8.99], [-4.21, 0.05, 10.62], [-2.1, 3.64, 10.62], [-2.1, 5.99, 12.39], [-4.2, 2.51, 12.29], [-2.1, 1.21, 14.07], [-4.2, 4.85, 14.07], [-4.2, 0.0, 15.79], [-2.1, 3.64, 15.79], [-4.2, 2.43, 17.5], [-2.1, 6.07, 17.5], [-2.1, 1.21, 19.22], [-4.2, 4.85, 19.22], [-2.1, 3.64, 20.93], [-4.2, 0.0, 20.93], [-4.2, 2.43, 22.65], [-2.1, 6.07, 22.65], [-4.2, 4.85, 24.37], [-2.1, 1.21, 24.37], [-2.07, 3.7, 26.04], [-4.2, 7.24, 26.11], [-2.14, 6.09, 27.78], [-4.21, 2.4, 27.8], [-4.21, 4.8, 29.6], [-2.12, 1.3, 29.41], [-2.02, 3.54, 30.83], [-10.5, 6.24, 7.47], [-12.61, 5.03, 8.78], [-10.51, 1.09, 8.99], [-0.0, 0.05, 10.62], [-10.5, 3.64, 10.62], [-10.51, 5.99, 12.39], [-12.61, 2.51, 12.29], [-10.51, 1.21, 14.07], [-12.61, 4.85, 14.07], [0.0, 0.0, 15.79], [-10.51, 3.64, 15.79], [0.0, 2.43, 17.5], [-10.51, 6.07, 17.5], [-10.51, 1.21, 19.22], [-12.61, 4.85, 19.22], [-10.51, 3.64, 20.93], [0.0, 0.0, 20.93], [0.0, 2.43, 22.65], [-10.51, 6.07, 22.65], [0.0, 4.85, 24.37], [-10.51, 1.21, 24.37], [-10.51, 3.73, 26.06], [-12.61, 7.22, 26.09], [-10.5, 6.06, 27.71], [-0.0, 2.33, 27.81], [-12.59, 4.77, 29.47], [-10.5, 1.36, 29.59], [-10.54, 3.63, 30.83], [-9.89, 1.67, 53.03], [-10.63, 5.31, 53.03], [-6.26, 5.31, 51.71], [-7.95, 1.67, 51.71], [-4.75, 1.67, 51.85], [-9.46, 5.31, 51.85], [-5.88, 0.35, 51.9], [-8.33, 6.63, 51.9], [-5.88, 2.98, 51.89], [-8.33, 3.99, 51.89], [-10.54, 5.31, 50.48], [-9.97, 1.66, 50.48], [-6.78, 5.31, 49.55], [-7.42, 1.67, 49.55], [-9.46, 1.67, 48.27], [-4.75, 5.31, 48.27], [-7.91, 5.31, 48.25], [-6.3, 1.67, 48.25], [-8.98, 3.99, 48.25], [-5.22, 3.0, 48.25], [-8.99, 6.63, 48.25], [-5.22, 0.35, 48.24], [-7.4, 1.67, 46.94], [-6.81, 5.31, 46.94], [-9.97, 1.67, 46.04], [-10.54, 5.31, 46.04], [-6.3, 5.31, 44.72], [-7.91, 1.67, 44.72], [-4.76, 1.67, 44.72], [-9.45, 5.31, 44.72], [-5.82, 0.33, 44.72], [-8.39, 6.65, 44.72], [-5.82, 3.01, 44.72], [-8.39, 3.97, 44.72], [-10.55, 5.31, 43.4], [-9.97, 1.67, 43.4], [-6.82, 5.31, 42.5], [-7.39, 1.67, 42.5], [-9.45, 1.67, 41.18], [-4.76, 5.31, 41.19], [-7.91, 5.31, 41.18], [-6.3, 1.67, 41.18], [-8.97, 3.97, 41.19], [-5.24, 3.01, 41.19], [-8.97, 6.65, 41.18], [-5.24, 0.33, 41.18], [-7.4, 1.67, 39.87], [-6.81, 5.31, 39.87], [-9.97, 1.67, 38.97], [-10.54, 5.31, 38.97], [-6.31, 5.31, 37.65], [-7.91, 1.67, 37.65], [-4.76, 1.67, 37.66], [-9.45, 5.31, 37.65], [-5.84, 0.35, 37.65], [-8.38, 6.64, 37.65], [-5.84, 3.0, 37.65], [-8.38, 3.98, 37.65], [-10.57, 5.31, 36.35], [-9.94, 1.66, 36.35], [-6.82, 5.32, 35.44], [-7.39, 1.68, 35.43], [-9.43, 1.66, 34.18], [-4.79, 5.34, 34.18], [-7.9, 5.33, 34.09], [-6.31, 1.67, 34.08], [-9.0, 3.99, 34.03], [-5.19, 2.99, 33.98], [-9.04, 6.64, 34.05], [-5.18, 0.35, 34.04], [-7.46, 1.69, 32.87], [-6.74, 5.34, 32.88], [-3.58, 1.67, 53.03], [-4.32, 5.31, 53.03], [-12.56, 5.31, 51.71], [-1.65, 1.67, 51.71], [-11.05, 1.67, 51.85], [-3.15, 5.31, 51.85], [-12.18, 0.35, 51.9], [-2.02, 6.63, 51.9], [-12.18, 2.98, 51.89], [-2.02, 3.99, 51.89], [-4.24, 5.31, 50.48], [-3.66, 1.66, 50.48], [-0.48, 5.31, 49.55], [-1.12, 1.67, 49.55], [-3.16, 1.67, 48.27], [-11.05, 5.31, 48.27], [-1.61, 5.31, 48.25], [-12.6, 1.67, 48.25], [-2.68, 3.99, 48.25], [-11.53, 3.0, 48.25], [-2.68, 6.63, 48.25], [-11.53, 0.35, 48.24], [-1.09, 1.67, 46.94], [-0.51, 5.31, 46.94], [-3.67, 1.67, 46.04], [-4.24, 5.31, 46.04], [-12.61, 5.31, 44.72], [-1.6, 1.67, 44.72], [-11.06, 1.67, 44.72], [-3.15, 5.31, 44.72], [-12.12, 0.33, 44.72], [-2.08, 6.65, 44.72], [-12.13, 3.01, 44.72], [-2.09, 3.97, 44.72], [-4.24, 5.31, 43.4], [-3.66, 1.67, 43.4], [-0.52, 5.31, 42.5], [-1.09, 1.67, 42.5], [-3.15, 1.67, 41.18], [-11.06, 5.31, 41.19], [-1.61, 5.31, 41.18], [-12.6, 1.67, 41.18], [-2.67, 3.97, 41.19], [-11.54, 3.01, 41.19], [-2.67, 6.65, 41.18], [-11.55, 0.33, 41.18], [-1.09, 1.67, 39.87], [-0.51, 5.31, 39.87], [-3.67, 1.67, 38.97], [-4.24, 5.31, 38.97], [0.0, 5.31, 37.65], [-1.6, 1.67, 37.65], [-11.07, 1.67, 37.65], [-3.14, 5.31, 37.66], [-12.14, 0.34, 37.66], [-2.07, 6.64, 37.66], [-12.14, 3.0, 37.65], [-2.07, 3.98, 37.65], [-4.27, 5.32, 36.35], [-3.64, 1.68, 36.35], [-0.51, 5.33, 35.44], [-1.09, 1.64, 35.44], [-3.11, 1.65, 34.19], [-11.1, 5.31, 34.17], [-1.6, 5.31, 34.1], [-0.0, 1.66, 34.09], [-2.73, 4.0, 34.06], [-11.49, 2.98, 34.08], [-2.72, 6.64, 34.03], [-11.5, 0.34, 34.02], [-1.16, 1.71, 32.88], [-0.47, 5.26, 32.89]], "largest_force_eV_per_A": 0.024}, "notes_on_the_results": {"warnings": ["PbS's bare levels, and so the dipole, are those of its partly filled plane, and may be far from a real surface's. So may the line-up, where the crystals hardly bond.", "Spin–orbit coupling may close or invert PbS's gap, so its edges may be out by a few tenths of an eV.", "In the slab of YVO₄, the elements' potentials have shifted from the bulk's by amounts that differ by 0.28 eV, and their mean places its edges.", "In r²SCAN's narrower gaps the two crystals' bands overlap, so charge that passes between them may make the offsets too small.", "The comparison with measurements had no search of the whole zone, and took every spin–orbit shift from r²SCAN, so it doesn't test how the edges of PbS are found here."]}, "run_times": ["structure search with the learned potential PET-MAD and D3 (228 atoms): 599 s on 16 vCPUs (AMD EPYC).", "r²SCAN+rVV10 potentials and edges of a bulk crystal in our DFT code, 2 runs (2 to 12 atoms): 5 to 9 s each on 16 vCPUs (AMD EPYC).", "HSE06 band edges of a bulk crystal in our DFT code, 2 runs (2 to 12 atoms): 8 to 21 s each on 16 vCPUs (AMD EPYC, Intel Xeon).", "r²SCAN+rVV10 relaxation of a slab in our DFT code, 3 runs (84 to 228 atoms): 81 to 534 s each on 16 vCPUs (AMD EPYC).", "r²SCAN+rVV10 single point of a slab in our DFT code (228 atoms): 282 s on 60 vCPUs (Intel Xeon).", "r²SCAN+rVV10 single point of a slab in our DFT code, 2 runs (84 to 144 atoms): 62 to 83 s each on 16 vCPUs (AMD EPYC, Intel Xeon).", "HSE06 band edges of PbS, at listed points and over the zone, in our DFT code (2 atoms): 9 s on 16 vCPUs (AMD EPYC).", "HSE06 band edges of PbS over the zone, without and with spin–orbit coupling, each started from r²SCAN, in our DFT code (2 atoms): 54 s on 16 vCPUs (Intel Xeon).", "HSE06 band edges of YVO₄, at listed points and over the zone, in our DFT code (12 atoms): 17 s on 16 vCPUs (AMD EPYC)."]}